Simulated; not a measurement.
{"formula": "VMnGa", "space_group": "P6_3/mmc", "property": "plasma frequency and Fermi velocity", "method": {"name": "r²SCAN", "program": "The DFT code and BoltzTraP2 26.3.1", "known_error": "In our tests on 28 metals, its plasma frequencies missed the measured ones by 13% in the median and were mostly too high, most of all in the magnets Fe and FeSn, at 1.7 and 2.6 times the measured."}, "notes": ["BoltzTraP2 interpolated the bands from 189 irreducible k-points. The sums over the Fermi surface are at 300 K, without spin–orbit coupling. The plasma frequency is Drude's, unscreened. All electrons are taken to have one mean free path λ, which isn't calculated. Correlations that make electrons heavier are left out.", "These are the figures of the magnetic order that is given, and can change much with that order.", "The remaining notes are on the crystal's structure and ground state.", "r²SCAN can give a metal moments that are too large, or that the real one lacks, and can choose the wrong order.", "r²SCAN's large moments on V or Mn made several metals' volumes over 5% too large in our tests."], "values": {"plasma_frequency_eV": 3.99, "rms_fermi_velocity_1e5_m_per_s": 3.86, "resistivity_times_mean_free_path_1e-16_ohm_m2": 13.4, "lowest_plasma_frequency_eV": 3.45, "highest_plasma_frequency_eV": 4.91, "resistivity_times_mean_free_path_along_best_axis_1e-16_ohm_m2": 9.53, "resistivity_times_mean_free_path_along_worst_axis_1e-16_ohm_m2": 16.7, "spin_polarisation_of_current_percent": 21}, "structure": {"cell": {"a": 4.301, "c": 5.33}, "sites": [["V", "2a", 0, 0, 0], ["Mn", "2c", "1/3", "2/3", 0.25], ["Ga", "2d", "1/3", "2/3", 0.75]], "relaxed_in": "r²SCAN", "starting_structure": "a guess, made by putting other elements into a known structure and scaling its cell"}, "ground_state": {"method": "r²SCAN", "program": "dft", "energy_above_hull_meV_per_atom": 18, "magnetic_order": "ferrimagnetic"}, "notes_on_the_results": {"notes": ["The plasma frequency is 3.45 eV in the ab plane and 4.91 along c, with a root mean square of 3.99.", "The resistivity times λ is 16.7 × 10⁻¹⁶ Ω m² in the ab plane and 9.53 along c, with a harmonic mean of 13.4.", "The mean plasma frequency is 3.11 eV for the majority spin and 2.51 eV for the minority spin, which add in squares. In these sums the two spins have 0.38 and 0.20 states per eV and atom, with root-mean-square velocities of 3.71 and 4.12 × 10⁵ m/s. With one relaxation time, the current's spin polarisation is 21%, in favour of the majority spin."]}, "run_times": {"this_property": ["r²SCAN single point with band energies (6 atoms, 1,440 k-points, bands at 80 k-points, spin-polarised): 38 s on 4 vCPUs (Intel Xeon).", "r²SCAN single point with band energies, 2 runs (6 atoms, 1,440 k-points, spin-polarised): 12 s (bands at 189 k-points) and 16 s (bands at 320 k-points) on 16 vCPUs (Intel Xeon).", "BoltzTraP2, band interpolation and Boltzmann transport, 2 runs (6 atoms, 10 bands): 11 s (80 irreducible k-points) and 13 s (189 irreducible k-points) on 4 vCPUs (AMD EPYC).", "Together these used 12 vCPU-minutes."]}}